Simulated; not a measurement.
{"property": "binding of a point defect to a dislocation", "host": "Ta", "host_structure": "bcc", "dislocation": "1/2⟨111⟩ screw dislocation", "burgers_vector": "1/2⟨111⟩, 2.84 Å long", "line": "⟨111⟩", "defect": "Nb in place of Ta", "series": ["Substitutes for Ta, and its vacancy, at the 1/2⟨111⟩ screw dislocation in Ta, by defect", "Nb in place of Ta at the dislocations of Ta, by dislocation", "Substitutional Nb at the 1/2⟨111⟩ screw dislocation in bcc elements, by host"], "definition": "The defect's energy in the perfect crystal less that at its best place found at the core, each over the same cell without it, so that a positive value means attraction. The defect is defined by the atoms added and removed, and may take any shape.", "cell": "A periodic cell of 405 atoms, 8.5 Å long along the line, has two straight dislocations of opposite sign. Each lies 20 Å from the nearest other, and the cell was strained to cancel its mean normal stresses across the line, which leaves shear stresses of up to 0.2 GPa. One dislocation takes the defect.", "method": "Plane-wave PAW DFT in our DFT code, at 0 K, with no vibrations or spin–orbit coupling. Every run has a cutoff of 330 eV (the middle of its fade, and below the program's default for many elements), with our DFT code's larger frozen core for Ta, and Gaussian smearing of 0.25 eV. PBEsol relaxed the structures, at its own lattice. The values in r²SCAN and RPBE are single points on those, scaled to each one's own volume. Each supercell's energy follows our DFT code's search for lower electronic states, magnetic ones included. The reference is a perfect supercell of 216 atoms with the same length along the line. Forces are under 0.02 eV/Å, with the atoms over 11 Å across the line from the defect held, on a 1×1×2 k-mesh that is shifted by a quarter step. Half-shifted meshes of 2×2×7 and 3×3×7 in the two cells, run from the same moments with no new search, change PBEsol's binding by +0.00 eV, which is added to each method's value. They also decide between places within 0.08 eV.", "search": "At the core the learned potential PET-MAD made 29 relaxations, from unlike sites and from random leaps. DFT relaxed 5 structures: the lowest of those and some sites picked for their strain or bonding. The perfect crystal was searched likewise, with 1 in DFT.", "known_errors": "This kind of calculation narrowly missed its check against measurements. r²SCAN gave 9 of 13 bindings within a factor of 1.5 (median error 18%), while H in Al, N in Fe, O in Ta and Ag in Al were 36 to 70% too weak. Differences between like cases had 13 of 16 signs right, but a median error of 53%, where 50% was allowed. That covers only the hosts Al, Fe, Ni, Cu, Ag, Ta and W. In a test with embedded-atom potentials, this cell bound a vacancy 1% more strongly in W and 7% more strongly in Fe than a cell over twice as wide. In 5 DFT repeats, a line at least half as long again changed the binding by 0.015 eV (3%) on average. In 11 random cases, a search twice as wide and from another seed changed none by over 0.03 eV (3%). On nine bindings in Al, Cu, Mo and W, eight of them in smaller cells, r²SCAN in VASP differed by 0.012 eV (2%) on average, and by at most 0.035 eV (9%). On 27 in Al, Nb and Ta it differed by 0.029 eV (4%) on average, and most for Fe, whose moments differed too: by 0.12 eV (14%) in Ta, and by 0.23 eV in Nb, where our DFT code found no binding. In 58 tests of r²SCAN, PBEsol and RPBE on small cells, these settings gave forces within 0.5% of those at 600 eV with the default cores.", "doubts": ["Some of these results are doubtful; see the notes after them."], "binding_energy_eV": {"PBEsol": 0.02, "r²SCAN": 0.02, "RPBE": 0.01}, "agreement": "At least one is within 0.03 eV of zero, so the sign is unsure. They span 0.01 eV, or 60% of their mean size.", "by_place": {"about": "PBEsol's binding at each unlike place that it relaxed, on the relaxations' mesh, plus the finer meshes' change of the best place's binding. So the other rows can be 0.1 eV off.", "columns": ["x from the core's middle (Å)", "y", "the clean site's volume (% over the crystal's)", "nearest atoms", "binding (eV)"], "rows": [[2.5, 1.4, 0.6, "12 Ta at 2.77–3.33 Å", 0.02], [-1.6, -5.6, -0.3, "14 Ta at 2.76–3.41 Å", 0.02], [5.2, 1.4, -0.1, "14 Ta at 2.76–3.43 Å", 0.01], [-9.6, -10.2, 0.1, "14 Ta at 2.82–3.31 Å", 0.0, "between the dislocations"], [-0.2, 1.4, 2.5, "12 Ta at 2.77–3.34 Å", 0.0]]}, "structures_in_PBEsol": {"about": "Of the main states. Atoms are given in Å from the guest, with z along the line, and at the core y normal to {110}. The crystal's nearest neighbours are 2.84 Å apart. A Löwdin charge depends on its basis, and suits only a comparison of the two places.", "clean_core": {"atoms_unlike_the_crystal's_by_common_neighbour_analysis_in_2.84_ang_of_line": {"other": 3}}, "at_the_core": {"ang_from_the_core's_middle": 2.9, "clean_site's_Voronoi_volume_percent_over_the_crystal's": 0.6, "nearest_atoms": "12 Ta at 2.77–3.33 Å", "ang_off_its_site": 0.01, "host_atoms_that_moved_over_0.3_bonds": 0, "Lowdin_charge_e": 0.05, "moment_added_to_the_cell_muB": 0.0, "atoms": ["Nb 0.00 0.00 0.00", "Ta 2.64 -0.04 0.84", "Ta -2.73 -0.01 -0.47", "Ta 1.30 2.30 -0.84", "Ta -1.38 -2.36 0.47", "Ta 0.01 0.00 2.84", "Ta 0.01 0.00 -2.84", "Ta -1.38 2.30 1.25", "Ta 1.30 -2.36 -1.26", "Ta 1.30 -2.37 1.59", "Ta -1.39 2.31 -1.60", "Ta 2.66 -0.04 -2.01", "Ta 1.31 2.32 2.01", "Ta -2.74 -0.02 2.38", "Ta -1.39 -2.37 -2.38"]}, "in_the_perfect_crystal": {"nearest_atoms": "14 Ta at 2.83–3.30 Å", "ang_off_its_site": 0.0, "host_atoms_that_moved_over_0.3_bonds": 0, "Lowdin_charge_e": 0.05, "moment_added_to_the_cell_muB": 0.0, "atoms": ["Nb 0.00 0.00 0.00", "Ta -1.33 -2.31 0.94", "Ta 1.33 2.31 -0.94", "Ta 1.34 -2.31 -0.94", "Ta -1.33 2.31 0.94", "Ta -2.67 0.00 -0.94", "Ta 2.67 0.00 0.95", "Ta 0.00 0.00 -2.84", "Ta 0.00 0.00 2.84", "Ta -1.34 -2.33 -1.90", "Ta 1.35 -2.33 1.90", "Ta -2.69 0.00 1.90", "Ta 2.69 0.00 -1.90", "Ta -1.35 2.33 -1.90", "Ta 1.35 2.33 1.90"]}}, "notes_on_the_results": {"doubts": ["The defect is hardly bound or is repelled, so the value is only that of the best place tried, 3 Å from the core's middle, and would tend to zero farther out."]}, "run_times": ["PBEsol relaxation of the host alone in the dipole's cell, with a search for lower electronic states, in our DFT code (405 atoms): 93 s on one H100.", "a search of a defect's sites and shapes, with the learned potential PET-MAD, 2 runs (216 to 405 atoms): 50 to 75 s each on 16 vCPUs (Intel Xeon).", "PBEsol relaxation of the defect in the dipole's cell, with a search for lower electronic states, in our DFT code, 5 runs (405 atoms): 84 to 88 s each on one H100.", "PBEsol single point of the host alone in the dipole's cell, on a finer mesh, in our DFT code (405 atoms): 29 s on one H200.", "PBEsol single point of the defect in the dipole's cell, on a finer mesh, in our DFT code, 3 runs (405 atoms): 29 s each on one H100.", "r²SCAN single point of the defect in the dipole's cell, with a search for lower electronic states, in our DFT code (405 atoms): 127 s on one H100.", "r²SCAN single point of the host alone in the dipole's cell, with a search for lower electronic states, in our DFT code (405 atoms): 117 s on one H200.", "RPBE single point of the defect in the dipole's cell, with a search for lower electronic states, in our DFT code (405 atoms): 69 s on one H100.", "RPBE single point of the host alone in the dipole's cell, with a search for lower electronic states, in our DFT code (405 atoms): 63 s on one H200.", "PBEsol relaxation of the host alone in the perfect supercell, with a search for lower electronic states, in our DFT code (216 atoms): 680 s on 16 vCPUs (AMD EPYC).", "PBEsol relaxation of the defect in the perfect supercell, with a search for lower electronic states, in our DFT code (216 atoms): 29 s on one H100.", "PBEsol single point of the host alone in the perfect supercell, on a finer mesh, in our DFT code (216 atoms): 20 s on one H200.", "PBEsol single point of the defect in the perfect supercell, on a finer mesh, in our DFT code (216 atoms): 20 s on one H100.", "r²SCAN single point of the defect in the perfect supercell, with a search for lower electronic states, in our DFT code (216 atoms): 43 s on one H100.", "r²SCAN single point of the host alone in the perfect supercell, with a search for lower electronic states, in our DFT code (216 atoms): 1,587 s on 16 vCPUs (AMD EPYC).", "RPBE single point of the defect in the perfect supercell, with a search for lower electronic states, in our DFT code (216 atoms): 25 s on one H100.", "RPBE single point of the host alone in the perfect supercell, with a search for lower electronic states, in our DFT code (216 atoms): 688 s on 16 vCPUs (AMD EPYC)."]}